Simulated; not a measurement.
{"formula": "K2H4TeO6", "space_group": "C2/c", "property": "Bader charges", "method": {"name": "r²SCAN+rVV10, with Bader's analysis of the density", "program": "our DFT code", "known_error": "In our tests on over 100 crystals, our DFT code's and VASP's mean charges of an element differed by 0.01 e in the median, and by about 0.3 e at most, in perchlorates, where our DFT code's match a calculation with all the electrons."}, "notes": ["A Bader charge is not an oxidation state: in a salt it's usually smaller, and in an alloy it also counts how the atoms share the space.", "Our own script averages the atoms' charges, and gives any maximum of the density on a bond between two like atoms of a non-metal or metalloid to those atoms.", "The values leave out spin–orbit coupling.", "The remaining notes are on the crystal's structure and ground state.", "The gap in r²SCAN+rVV10 is typically 20 to 30% too narrow, by our tests."], "values": {"mean_charges_e": {"K": 0.88, "H": 0.62, "Te": 3.41, "O": -1.28}, "mean_basin_volumes_Å3": {"K": 20.5, "H": 1.6, "Te": 8.7, "O": 17.1}}, "structure": {"cell": {"a": 6.507, "b": 11.28, "c": 9.004, "beta": 95.56}, "sites": [["K", "4e", 0, 0.1377, 0.25], ["K", "4e", 0, 0.8024, 0.25], ["H", "8f", 0.0469, 0.3665, 0.0261], ["H", "8f", 0.2252, 0.4533, 0.4792], ["Te", "4e", 0, 0.4798, 0.25], ["O", "8f", 0.1054, 0.3495, 0.1303], ["O", "8f", 0.1114, 0.4075, 0.6278], ["O", "8f", 0.2357, 0.0317, 0.6239]], "relaxed_in": "r²SCAN+rVV10", "starting_structure": "a guess, made by putting other elements into another crystal's structure, and relaxing or resizing it with learned potentials"}, "ground_state": {"method": "r²SCAN+rVV10", "program": "our DFT code", "energy_above_hull_meV_per_atom": 0, "magnetic_order": "none"}, "notes_on_the_results": {"notes": ["The basins leave out 3% of the cell, where the density is under 0.001 electrons per bohr³."]}, "run_times": {"this_property": ["Our DFT code, r²SCAN+rVV10 single point with Bader charges (26 atoms, 128 k-points): 31 s on 16 vCPUs (Intel Xeon)."]}}